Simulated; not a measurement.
{"property": "migration barrier, by several methods", "host": "SiGe", "host_structure": "ordered zinc-blende", "defect": "interstitial Ag", "charge": 1, "unpaired_electrons": 0, "definition": "The highest point of the lowest path that was found on which the guest can travel without end in at least one direction, counted from the defect's lowest form (a form is a relaxed local minimum), at a fixed charge and spin. As for diffusion in equilibrium, the path needn't pass through that form, though a guest that starts there has to get out of it first. The guest may take a host atom's site while that atom stays beside it (within 3.3 Å for the lowest form, unless the path has a lower one, and about 4.7 Å on the way, or 0.3 Å more in the larger cell). It leaves out the energy to form the defect, and any trapping at others. That path is r²SCAN's, for travel in all three dimensions. A rough first look in r²SCAN tried the charges +2, +1 and 0, and set aside +2 and 0, for which it had no lowest form that held its carriers. This one was taken as the only one left. It needn't be the stable one at a given Fermi level.", "in_every_method": "The structures are r²SCAN's, in fixed supercells on the host's r²SCAN lattice, and the other methods' values are at those. A method shares the doubts of those that it builds on. There is no zero-point, thermal or spin–orbit term, and the two functionals have no added dispersion term. The values are for supercells with no spin polarisation, and a state with opposite moments on two parts of the defect can be lower. A charged cell has a uniform background, and no correction, which would nearly cancel in a barrier.", "check_against_measurements": "The measured barriers were of guests and vacancies, mostly in silicon, all under 2.1 eV, and none of a halogen. RPA+ and CCSD(T) came no nearer than r²SCAN. The search can miss a lower form or path, which no later method would mend, and a measured barrier can include trapping or be along a harder direction.", "methods": [{"method": "r²SCAN", "program": "dft", "how": "Plane-wave PAW DFT, on the host's r²SCAN lattice, with the supercell fixed and all atoms free. Forms were relaxed from many starts and joined by climbing-image elastic bands, in r²SCAN at 420 eV, in 64 sites with 2×2×2 k-points. The search then went on from its low forms and hops in 216 sites with one mean-value k-point. In all it took 44 relaxations and 10 bands in r²SCAN. r²SCAN's barrier is from single points on the deciding structures, at 520 eV with 2×2×2 k-points. Those runs were made earlier, and aren't among the times below.", "known_error": "It missed 20 measured barriers in covalent semiconductors by 0.11 eV on average (at worst 0.75 too low).", "barrier_eV": 0.4}, {"method": "HSE06", "program": "dft", "how": "r²SCAN's value, plus the change from r²SCAN to HSE06 in self-consistent single points, in 64 sites at 520 eV with 2×2×2 k-points.", "known_error": "It missed 20 measured barriers in covalent semiconductors by 0.14 eV on average (at worst 0.76 too low).", "barrier_eV": 0.45}, {"method": "RPA+ on r²SCAN's orbitals", "program": "dft", "how": "r²SCAN's value, plus the change from r²SCAN to exact exchange with random-phase correlation and a local short-range correction, evaluated once on r²SCAN's orbitals. That is for the whole cell of 64 sites at 500 eV, without the cores' correlation, at the one k-point (½, ½, 0).", "known_error": "It missed 19 measured barriers in covalent semiconductors by 0.11 eV on average (at worst 0.78 too low). Another k-point moved its change by up to 0.24 eV in a test with a small gap, and by 0.03 or less in four others.", "barrier_eV": 0.4, "each_run_with_its_scf": ["36.1 minutes on 32 vCPUs, with 18 GiB", "32.4 minutes on 32 vCPUs, with 18 GiB"]}, {"method": "RPA+ on HSE06's orbitals", "program": "dft", "how": "HSE06's value, plus the change from HSE06 to exact exchange with random-phase correlation and a local short-range correction, evaluated once on HSE06's orbitals. That is for the whole cell of 64 sites at 500 eV, without the cores' correlation, at the one k-point (½, ½, 0).", "known_error": "It missed 20 measured barriers in covalent semiconductors by 0.11 eV on average (at worst 0.77 too low). Other k-points moved its change by up to 0.05 eV in five hops in Si and Ge.", "barrier_eV": 0.41, "each_run_with_its_scf": ["42.6 minutes on 32 vCPUs, with 24 GiB", "41.1 minutes on 32 vCPUs, with 24 GiB"]}, {"method": "CCSD(T) embedded in RPA+", "program": "dft", "how": "The value in RPA+ on HSE06's orbitals, plus the change when coupled cluster with singles, doubles and perturbative triples replaces it for 72 electrons on and around 1 Ag, 4 Si and 3 Ge, in the same cell and at the same k-point. It keeps about 8 to 11 virtual natural orbitals for each occupied one, with an MP2 correction for more. The rest of the crystal stays in RPA+.", "known_error": "It missed 20 measured barriers in covalent semiconductors by 0.11 eV on average (at worst 0.73 too low). A larger region or more virtual orbitals moved it by up to 0.03 eV in five simple closed-shell hops.", "doubts": ["Some of these results are doubtful; see the notes after them."], "barrier_eV": 0.35, "each_run_with_its_scf_and_rpa": ["69.5 minutes on 60 vCPUs, with 71 GiB", "64.0 minutes on 60 vCPUs, with 74 GiB"], "notes_on_the_results": {"doubts": ["The region's orbitals weren't clearly set apart from the rest in both structures, so the two regions may not be alike.", "The program warned of embedding_orbital_count_uncertain, as given below."]}}], "warnings_in_those_runs": {"correlation_precision": "With these settings, the correlated method runs partly below double precision.", "embedding_orbital_count_uncertain": "The ccsd_t region doesn't have a well-defined number of occupied orbitals, so its energy can jump between runs."}, "structures": {"about": "r²SCAN's places in the smaller cell, in Å, of the atoms near the change, at the minimum and then at the saddle, where like atoms are paired by nearness. The saddle needn't lie beside the minimum, so the arrows needn't show a single hop, and an atom's periodic image may be nearer to the guest than the place that is shown. A star marks CCSD(T)'s region.", "unit_cell_ang": [[5.545, 0.0, 0.0], [0.0, 5.545, 0.0], [0.0, 0.0, 5.545]], "supercell_ang": [[0.0, 0.0, 11.09], [11.09, 0.0, 0.0], [0.0, 11.09, 0.0]], "atoms": ["Ag* 0.00 0.00 0.00 → -0.78 0.78 0.78", "Si* -1.46 1.45 -1.46 → -1.45 1.44 -1.51", "Si* 1.46 1.45 1.46 → 1.51 1.44 1.45", "Si* -1.46 -1.46 1.46 → -1.45 -1.52 1.45", "Ge* -2.84 0.00 0.00 → -2.96 -0.08 -0.07", "Ge* 0.00 2.83 0.00 → 0.08 2.96 -0.08", "Ge* 0.00 0.00 2.84 → 0.08 -0.08 2.96", "Si* 1.46 -1.46 -1.46 → 1.35 -1.36 -1.35", "Ge 2.84 0.00 0.00 → 2.79 0.01 0.01", "Ge 0.00 0.00 -2.84 → -0.01 0.01 -2.79", "Ge 0.00 -2.84 0.00 → -0.01 -2.79 0.01"]}, "run_times": ["r²SCAN single point, in the DFT code, 2 runs (65 atoms): 21 to 30 s each on 16 vCPUs (AMD EPYC).", "HSE06 single point, in the DFT code, 2 runs (65 atoms): 146 to 161 s each on 16 vCPUs (AMD EPYC).", "RPA+ single point, in the DFT code, 4 runs (65 atoms): 1,947 to 2,558 s each on 32 vCPUs (Intel Xeon).", "CCSD(T) within RPA+ single point on HSE06's orbitals, in the DFT code, 2 runs (65 atoms): 3,843 to 4,169 s each on 60 vCPUs (Intel Xeon)."]}